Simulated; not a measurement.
{"formula": "TiMn6Al6", "space_group": "Imm2", "property": "orbital make-up of the electronic states", "method": {"name": "r²SCAN, with Löwdin's projections of the states", "program": "our DFT code", "known_error": "In our tests on 61 crystals, our DFT code and VASP agreed within 0.05 eV on a centre and 1 point on a share nine times in ten, but another choice of orbitals often changes a share by 10 to 60% of itself, and typically moves a centre by 0.1 eV, or by 0.3 for an early metal's d and 0.7 for a metal's p."}, "notes": ["Our DFT code projects the states on free atoms' orbitals, made orthogonal by Löwdin's method, and our own script averages over energy, so counts and shares are approximate.", "A shell's centre is the mean energy of the middle 80% of its filled states, over all its element's atoms, and its marks are the means around their 10% and 90% points. Its count includes its share of the bonds, so a formally empty shell has one too.", "Energies are from the Fermi level, and states are counted down to −12 eV, or −17 for Ti 3d and Al 3p. A shell may have gaps between its marks, so its centre is a mean and needn't be a level. Weight in a distant band can pull a mark far out, and the centre too.", "Densities of states are of both spins, and are converged to about 5%, except beside narrow peaks and in dips. Those at the Fermi level are averaged over about 0.1 eV, so beside a steep edge they take in its tail.", "The rest of the states lies in shells that aren't named, such as most elements' outer s, or in no orbital, as between the atoms. Most metals' empty p shells aren't projected on, so their neighbours' counts and shares take in part of that weight.", "The remaining notes are on the crystal's structure and ground state.", "r²SCAN can give a metal moments that are too large, or that the real one lacks, and can choose the wrong order."], "values": {"filled_shells": {"Ti 3d": {"electrons_per_atom": 2.9, "centre_eV": -1.55, "lower_mark_eV": -4.2, "upper_mark_eV": -0.3}, "Mn 3d": {"electrons_per_atom": 5.8, "centre_eV": -2.74, "lower_mark_eV": -4.4, "upper_mark_eV": -0.8}, "Al 3p": {"electrons_per_atom": 2.4, "centre_eV": -3.4, "lower_mark_eV": -7.2, "upper_mark_eV": -0.8}}, "states_at_the_fermi_level_per_eV_per_atom": 0.34, "mean_states_per_eV_per_atom_in_ranges_from_the_fermi_level": {"−1.5 to 0 eV": 0.67, "−0.3 to 0 eV": 0.48, "0 to 0.3 eV": 0.43, "0 to 1.5 eV": 0.8}, "shares_at_the_fermi_level_percent": {"Mn 3d": 52, "Al 3p": 22, "Ti 3d": 17, "the rest": 9}, "states_at_the_fermi_level_per_eV_per_atom_of_its_element": {"Ti 3d": 0.76, "Mn 3d": 0.38, "Al 3p": 0.16}}, "structure": {"cell": {"a": 8.591, "b": 8.817, "c": 5.03}, "sites": [["Ti", "2a", 0, 0, 0], ["Mn", "4c", 0.2399, 0, 0.4893], ["Mn", "8e", 0.2478, 0.2541, 0.2213], ["Al", "4c", 0.3359, 0, 0.0041], ["Al", "4d", 0, 0.176, 0.4754], ["Al", "4d", 0, 0.3455, 0.9565]], "relaxed_in": "r²SCAN", "starting_structure": "a guess, made by putting other elements into a known structure and scaling its cell"}, "ground_state": {"method": "r²SCAN", "program": "our DFT code", "energy_above_hull_meV_per_atom": 113, "magnetic_order": "antiferromagnetic"}, "notes_on_the_results": {"notes": ["Within 1.5 eV of the Fermi level the density of states, per eV and atom and averaged over about 0.1 eV, is highest (1.23) at +0.70 eV. Within 1.5 eV of the Fermi level it is lowest (0.34) at the Fermi level.", "The remaining notes are on the crystal's structure and ground state.", "The crystal's relaxation began in space group Immm with 13 atoms in the primitive cell, and didn't keep that symmetry.", "Against the structure on which the magnetic orders were first compared, the lowest one's relaxation shifts atoms by up to 0.13 Å."]}, "run_times": {"this_property": ["Our DFT code, r²SCAN single point with density of states (26 atoms, 112 k-points, 832-point k-mesh for the density of states, spin-polarised): 3.0 min on 16 vCPUs (AMD EPYC)."]}}